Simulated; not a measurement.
{"material": "P2₁/c ZrO₂(11-1) on P4/ncc Sr₃SiO₅(101)", "family": "junctions of semiconductors and insulators", "design": {"substrate": "Sr3SiO5", "film": "ZrO2", "fit": 1}, "method": "One abrupt interface between two stoichiometric slabs in vacuum, at 0 K, with the film strained to the substrate. Indices are on the axes of each space group's standard setting. Each crystal was relaxed beforehand in r²SCAN+rVV10 in VASP. The learned potential PET-MAD ranked its faces and endings, and with D3 chose the arrangement, and but for magnetic metals and some other magnets set the film's thinning and inner displacements and each slab's far face, which DFT holds as they are. r²SCAN+rVV10 in our DFT code (PAW, 480 eV, dipole correction) relaxed up to 6 Å on each side of the interface, and the same atoms of each slab alone, for up to three pairs of endings. The values are those of the pair with the highest work of separation less the cost of its two cuts, which is the potential's less what the bare slabs gain in DFT. Band edges are those of the unstrained bulk crystals in HSE06, plus any spin–orbit shift from r²SCAN in VASP, lined up by the atoms' potentials in each slab's middle, and followed to the interface along any field there.", "check_against_measurements": {"summary": "The valence offsets were compared with published measurements on 103 pairs, whatever face was measured, and the conduction offsets on 40, many of them derived from measured gaps. They were 0.91 and 0.93 eV off (root mean square). Half of the valence offsets were within 0.38 eV, but 19 missed by over 1 eV, and the worst by 3.9 eV. Sorted afterwards, those with a face that is said to be made neutral by a partly filled plane, or with a warning of a field, did no better than predicting no change, and those with a gap of over 6 eV were about 1.2 eV off. The work and the dipole are unchecked. About a fifth of the library was added after this comparison: most of its magnets, ordered alloys and semimetals, every crystal of over 24 atoms, and those with Pr, Nd or a noble gas.", "properties": {"valence offset": {"bar": "missed, with a mean error in a change of 0.92 eV, against a bar of 0.35 and 1.76 for predicting no change", "least_change_taken_as_resolved": "0.95 eV"}, "conduction offset": {"bar": "missed, with a mean error in a change of 0.70 eV, against a bar of 0.35 and 1.42 for predicting no change", "least_change_taken_as_resolved": "0.95 eV"}}}, "warnings": ["Only those faces of Sr₃SiO₅ that have small cells were tried, so it may have one of lower energy.", "Nothing tests how far the two crystals would react in time, or whether this interface could be grown. Other faces, endings or oxygen contents can give very different values."], "caution": "Some of these results are doubtful; see the notes after them.", "substrate": {"formula": "Sr3SiO5", "space_group": "P4/ncc", "lattice_lengths_A": [6.902, 6.902, 10.787], "face": "(101)", "cells_in_the_ending": 1, "outer_planes_before_relaxing": "O₃, Sr₂O at 1.1 Å, Sr₂Si₂O₂ at 1.4 Å, Sr₂O at 1.8 Å (the cut goes through a plane of O₄, and leaves it partly filled, with O₃)", "on_the_relaxed_bare_face": "each element's outermost atom lies at a depth of 0.0 Å for O, 0.5 Å for Sr and 1.0 Å for Si", "hse06_gap_eV": 5.61, "r2scan_rvv10_gap_without_spin_orbit_coupling_eV": 4.64, "spin_orbit_coupling_included": true, "bare_ionisation_energy_eV": 5.8, "bare_electron_affinity_eV": 0.19}, "film": {"formula": "ZrO2", "space_group": "P2_1/c", "lattice_lengths_A": [5.141, 5.22, 5.318], "face": "(11-1)", "cells_in_the_ending": 1, "outer_planes_before_relaxing": "O, O₂ at 0.5 Å, Zr₂O at 1.0 Å, Zr₂O at 1.4 Å", "on_the_relaxed_bare_face": "each element's outermost atom lies at a depth of 0.0 Å for O and 0.9 Å for Zr", "note": "The lattice lengths are the unstrained crystal's, and the bare levels the strained film's.", "hse06_gap_eV": 5.2, "r2scan_rvv10_gap_without_spin_orbit_coupling_eV": 4.13, "spin_orbit_coupling_included": true, "bare_ionisation_energy_eV": 7.87, "bare_electron_affinity_eV": 2.67}, "fit": "2 cells of ZrO₂(11-1) on 1 of Sr₃SiO₅(101), with [101] along [010], in 88.4 Å² and 270 atoms; the film is strained by +2.1% and −2.7% in the plane and +0.4% along its normal", "values": {"valence_offset_eV": -0.27, "conduction_offset_eV": -0.68, "work_of_separation_J_per_m2": 2.05, "shortest_distance_across_A": 1.99, "interface_dipole_eV": 1.79, "alignment": "staggered (type II), with the lower conduction edge in ZrO₂ and the higher valence edge in Sr₃SiO₅"}, "standard_errors": {}, "definitions": {"valence_offset_eV": "The film's valence edge less the substrate's.", "conduction_offset_eV": "The film's conduction edge less the substrate's.", "work_of_separation_J_per_m2": "The energy to part the interface into two relaxed slabs, with the film still strained.", "shortest_distance_across_A": "The shortest distance between an atom of the substrate and one of the film.", "interface_dipole_eV": "How far joining raises the film's levels against the substrate's, from where a common vacuum level puts them."}, "search": ["the learned potential PET-MAD, with D3's dispersion, relaxed 64 placings of 2 pairs of endings, and has a work of separation of 2.12 J/m² for this one", "Sr₃SiO₅ ends, before relaxing and in one cell of its face, in O₃, Sr₂O at 1.1 Å, Sr₂Si₂O₂ at 1.4 Å, Sr₂O at 1.8 Å (the cut goes through a plane of O₄, and leaves it partly filled, with O₃)", "ZrO₂ ends, before relaxing and in one cell of its face, in O, O₂ at 0.5 Å, Zr₂O at 1.0 Å, Zr₂O at 1.4 Å"], "other_endings": ["in the same DFT with Sr₃SiO₅ ending in O₂, O at 0.5 Å, Sr₂O at 1.2 Å, Sr₂Si₂O₂ at 1.6 Å (the cut goes through a plane of O₄, and leaves it partly filled, with O₂), which ranks 0.09 J/m² behind: valence offset −0.31 eV, conduction offset −0.72 eV, dipole +1.71 eV and work of separation 2.03 J/m², with a bare ionisation energy of 5.85 eV for Sr₃SiO₅ and Zr–O nearest across (its joined cell's furthest atom, of O, moved 0.85 Å)"], "bonding": "shortest distance across 1.99 Å (Zr–O, the film's atom first); contacts within 1.17 times their covalent radii and 0.7 Å of both atoms' shortest: Zr–O 5.7 per nm² at 1.99–2.36 Å, O–Sr 10.2 per nm² at 2.44–3.05 Å", "structure": {"cell_A": [[6.902, 0.0, 0.0], [0.0, 12.807, 0.0], [0.0, 0.0, 51.84]], "symbols": "O O O Sr Sr O O Sr Si Si Sr O O Sr Sr O O O O O O Sr Sr O O Sr Si Si Sr O O Sr Sr O O O O O O Sr Sr O O Sr Si Si Sr O O Sr Sr O O O O O O Sr Sr O O Sr Si Si Sr O O Sr Sr O O O O O O Sr Sr O O Sr Si Si Sr O O Sr Sr O O O O O O Sr Sr O O Sr Si Si Sr O O Sr Sr O O O O O O Sr Sr O O Sr Si Si Sr O O Sr Sr O O O O O O Zr O Zr Zr O Zr O O O O O O Zr O Zr Zr O Zr O O O O O O Zr O Zr Zr O Zr O O O O O O Zr O Zr Zr O Zr O O O O O O Zr O Zr Zr O Zr O O O O O O Zr O Zr Zr O Zr O O O O O O Zr O Zr Zr O Zr O O O O O O Zr O Zr Zr O Zr O O O O O O Zr O Zr Zr O Zr O O O O O O Zr O Zr Zr O Zr O O O O O O Zr O Zr Zr O Zr O O O O O O Zr O Zr Zr O Zr O O O", "substrate_atoms": 126, "positions_from_the_learned_potential_A": [[4.91, 7.38, 6.69], [0.04, 10.2, 6.6], [1.44, 1.94, 6.8], [1.24, 4.51, 7.34], [4.88, 10.96, 7.09], [6.03, 0.42, 7.38], [2.39, 6.67, 7.35], [3.73, 1.69, 7.8], [0.07, 1.72, 7.67], [3.61, 7.8, 7.56], [0.26, 8.15, 7.46], [6.03, 3.08, 7.6], [3.04, 9.32, 7.57], [1.33, 11.63, 7.76], [4.84, 5.22, 8.07], [4.12, 7.47, 9.1], [3.43, 12.4, 8.77], [0.6, 1.48, 9.22], [2.82, 3.83, 9.02], [0.01, 5.54, 9.13], [5.65, 10.28, 9.41], [2.15, 6.47, 10.13], [5.64, 12.79, 10.13], [0.73, 8.53, 10.07], [4.46, 2.22, 10.34], [3.37, 9.83, 10.29], [3.46, 3.5, 10.5], [6.84, 9.91, 10.46], [6.85, 3.43, 10.6], [0.98, 11.16, 10.42], [4.25, 4.86, 10.91], [2.14, 0.49, 10.86], [5.6, 7.0, 10.9], [2.38, 3.06, 11.65], [3.45, 7.87, 11.8], [6.18, 9.65, 11.95], [4.18, 12.03, 11.97], [0.0, 1.0, 12.11], [1.08, 5.81, 12.26], [1.28, 8.33, 13.03], [4.73, 1.92, 13.03], [6.18, 3.95, 13.04], [2.38, 10.54, 13.34], [3.45, 5.43, 13.37], [0.0, 5.37, 13.41], [3.45, 11.77, 13.41], [0.0, 11.71, 13.45], [5.83, 6.59, 13.48], [2.73, 0.38, 13.78], [1.28, 2.4, 13.79], [4.73, 8.81, 13.79], [4.53, 11.32, 14.56], [3.45, 3.33, 14.71], [0.72, 5.11, 14.85], [2.73, 7.48, 14.87], [0.0, 9.26, 15.02], [5.83, 1.27, 15.17], [2.17, 10.19, 15.94], [5.62, 3.78, 15.94], [0.72, 12.21, 15.95], [4.53, 6.0, 16.24], [3.45, 0.89, 16.28], [3.45, 7.23, 16.32], [0.0, 0.82, 16.32], [0.0, 7.16, 16.36], [1.08, 2.05, 16.39], [4.18, 8.64, 16.69], [2.17, 4.26, 16.69], [5.62, 10.67, 16.69], [2.38, 6.78, 17.46], [3.45, 11.6, 17.62], [6.18, 0.56, 17.76], [4.18, 2.94, 17.78], [0.0, 4.72, 17.92], [1.08, 9.53, 18.08], [1.28, 12.05, 18.85], [4.73, 5.64, 18.85], [6.18, 7.67, 18.85], [2.38, 1.45, 19.15], [3.45, 9.15, 19.18], [0.0, 9.09, 19.22], [3.45, 2.68, 19.22], [0.0, 2.62, 19.26], [5.83, 10.31, 19.3], [2.73, 4.1, 19.59], [1.28, 6.12, 19.6], [4.73, 12.53, 19.6], [4.53, 2.24, 20.37], [3.45, 7.05, 20.53], [0.72, 8.83, 20.67], [2.73, 11.2, 20.69], [0.0, 0.22, 20.8], [5.7, 4.96, 21.17], [2.17, 1.11, 21.75], [5.62, 7.53, 21.8], [0.75, 3.2, 21.73], [4.46, 9.71, 22.14], [3.33, 4.64, 22.1], [3.44, 10.98, 22.14], [0.0, 4.57, 22.2], [6.84, 10.9, 22.15], [1.01, 5.86, 22.16], [4.2, 12.4, 22.42], [2.21, 8.08, 22.49], [5.68, 1.58, 22.48], [2.27, 10.64, 23.21], [3.47, 2.46, 23.44], [6.39, 4.27, 23.74], [4.24, 6.84, 23.73], [0.04, 8.5, 23.69], [0.96, 0.66, 23.87], [1.39, 2.91, 24.82], [4.89, 9.29, 24.9], [6.18, 11.5, 24.51], [2.48, 5.1, 24.64], [3.53, 0.12, 24.93], [0.01, 0.02, 25.05], [3.39, 6.38, 25.05], [0.17, 6.51, 25.04], [5.91, 1.29, 25.42], [2.52, 7.7, 25.47], [1.32, 9.99, 25.34], [4.64, 3.52, 25.25], [4.45, 5.89, 26.2], [3.57, 10.92, 25.97], [0.97, 12.41, 26.3], [1.24, 0.39, 45.24], [4.32, 12.37, 44.8], [6.32, 2.74, 44.74], [6.37, 0.54, 44.35], [6.54, 11.27, 44.28], [1.06, 4.07, 44.06], [4.48, 3.4, 43.8], [2.52, 2.52, 44.1], [2.66, 0.5, 43.83], [2.48, 11.2, 43.26], [4.69, 1.46, 43.09], [0.66, 0.69, 42.75], [1.27, 4.35, 42.09], [4.14, 3.67, 41.71], [2.89, 0.35, 41.54], [6.16, 4.61, 41.15], [6.38, 2.59, 41.0], [4.42, 1.66, 40.92], [0.87, 1.08, 40.76], [5.8, 0.16, 40.63], [2.6, 4.57, 40.49], [2.38, 2.43, 40.13], [1.15, 11.91, 39.97], [0.59, 4.73, 39.59], [4.61, 2.09, 38.9], [0.6, 1.31, 38.52], [2.82, 4.39, 38.35], [2.61, 2.24, 37.98], [2.85, 0.23, 37.84], [0.88, 12.16, 37.72], [4.23, 11.52, 37.59], [5.71, 4.23, 37.48], [5.95, 2.22, 37.33], [5.74, 0.07, 36.96], [1.06, 3.15, 36.79], [3.96, 2.38, 36.41], [1.07, 12.54, 35.72], [3.96, 11.76, 35.34], [6.18, 2.04, 35.18], [5.98, 12.69, 34.8], [2.76, 4.28, 34.66], [0.8, 3.4, 34.54], [4.14, 2.76, 34.41], [2.17, 1.87, 34.3], [2.41, 12.67, 34.15], [5.66, 4.11, 33.78], [4.42, 0.8, 33.61], [0.42, 0.02, 33.23], [0.98, 3.78, 32.54], [3.88, 3.02, 32.17], [2.64, 12.5, 32.0], [5.86, 3.94, 31.67], [6.1, 1.94, 31.54], [4.16, 1.05, 31.33], [0.6, 0.45, 31.25], [5.52, 12.36, 31.04], [2.34, 3.91, 31.01], [2.15, 1.78, 30.61], [0.85, 11.31, 30.43], [0.31, 4.01, 30.1], [4.38, 1.61, 29.32], [0.33, 0.81, 29.0], [2.55, 3.78, 28.87], [2.35, 1.63, 28.39], [2.58, 12.43, 28.46], [0.56, 11.61, 28.29], [0.5, 4.49, 28.22], [5.41, 3.69, 27.64], [5.67, 1.55, 27.74], [5.46, 12.32, 27.57], [0.77, 2.66, 27.24], [3.54, 1.83, 26.74], [4.69, 6.79, 45.24], [0.87, 5.97, 44.8], [2.86, 9.14, 44.74], [2.92, 6.95, 44.35], [3.09, 4.86, 44.28], [4.51, 10.47, 44.06], [1.03, 9.8, 43.8], [5.97, 8.92, 44.1], [6.11, 6.9, 43.83], [5.94, 4.8, 43.26], [1.24, 7.86, 43.09], [4.11, 7.09, 42.75], [4.72, 10.76, 42.09], [0.69, 10.08, 41.71], [6.34, 6.75, 41.54], [2.71, 11.02, 41.15], [2.93, 9.0, 41.0], [0.96, 8.06, 40.92], [4.32, 7.49, 40.76], [2.35, 6.57, 40.63], [6.05, 10.98, 40.49], [5.83, 8.83, 40.13], [4.6, 5.51, 39.97], [4.05, 11.14, 39.59], [1.15, 8.49, 38.9], [4.05, 7.71, 38.52], [6.27, 10.8, 38.35], [6.06, 8.64, 37.98], [6.3, 6.64, 37.84], [4.34, 5.75, 37.72], [0.78, 5.11, 37.59], [2.26, 10.63, 37.48], [2.5, 8.63, 37.33], [2.29, 6.47, 36.96], [4.51, 9.56, 36.79], [0.51, 8.78, 36.41], [4.52, 6.13, 35.72], [0.51, 5.36, 35.34], [2.73, 8.44, 35.18], [2.52, 6.28, 34.8], [6.21, 10.68, 34.66], [4.25, 9.8, 34.54], [0.69, 9.16, 34.41], [5.63, 8.27, 34.3], [5.86, 6.27, 34.15], [2.2, 10.52, 33.78], [0.97, 7.2, 33.61], [3.87, 6.42, 33.23], [4.43, 10.18, 32.54], [0.41, 9.43, 32.13], [6.09, 6.09, 32.0], [2.44, 10.35, 31.6], [2.65, 8.32, 31.55], [0.7, 7.46, 31.37], [4.03, 6.84, 31.24], [2.07, 5.92, 31.1], [5.72, 10.33, 30.95], [5.56, 8.17, 30.6], [4.34, 4.84, 30.42], [3.74, 10.42, 30.05], [0.91, 7.89, 29.37], [3.7, 7.04, 29.04], [5.99, 10.17, 28.81], [5.77, 8.03, 28.43], [6.01, 5.99, 28.41], [4.0, 5.17, 28.25], [3.93, 10.9, 27.94], [1.83, 10.02, 27.83], [2.17, 7.95, 27.79], [1.9, 5.82, 27.45], [4.17, 8.83, 27.4], [0.1, 8.18, 26.81]], "relaxed_positions_A": [[4.91, 7.38, 6.69], [0.04, 10.2, 6.6], [1.44, 1.94, 6.8], [1.24, 4.51, 7.34], [4.88, 10.96, 7.09], [6.03, 0.42, 7.38], [2.39, 6.67, 7.35], [3.73, 1.69, 7.8], [0.07, 1.72, 7.67], [3.61, 7.8, 7.56], [0.26, 8.15, 7.46], [6.03, 3.08, 7.6], [3.04, 9.32, 7.57], [1.33, 11.63, 7.76], [4.84, 5.22, 8.07], [4.12, 7.47, 9.1], [3.43, 12.4, 8.77], [0.6, 1.48, 9.22], [2.82, 3.83, 9.02], [0.01, 5.54, 9.13], [5.65, 10.28, 9.41], [2.15, 6.47, 10.13], [5.64, 12.79, 10.13], [0.73, 8.53, 10.07], [4.46, 2.22, 10.34], [3.37, 9.83, 10.29], [3.46, 3.5, 10.5], [6.84, 9.91, 10.46], [6.85, 3.43, 10.6], [0.98, 11.16, 10.42], [4.25, 4.86, 10.91], [2.14, 0.49, 10.86], [5.6, 7.0, 10.9], [2.38, 3.06, 11.65], [3.45, 7.87, 11.8], [6.18, 9.65, 11.95], [4.18, 12.03, 11.97], [0.0, 1.0, 12.11], [1.08, 5.81, 12.26], [1.28, 8.33, 13.03], [4.73, 1.92, 13.03], [6.18, 3.95, 13.04], [2.38, 10.54, 13.34], [3.45, 5.43, 13.37], [0.0, 5.37, 13.41], [3.45, 11.77, 13.41], [0.0, 11.71, 13.45], [5.83, 6.59, 13.48], [2.73, 0.38, 13.78], [1.28, 2.4, 13.79], [4.73, 8.81, 13.79], [4.53, 11.32, 14.56], [3.45, 3.33, 14.71], [0.72, 5.11, 14.85], [2.73, 7.48, 14.87], [0.0, 9.26, 15.02], [5.83, 1.27, 15.17], [2.17, 10.19, 15.94], [5.62, 3.78, 15.94], [0.72, 12.21, 15.95], [4.53, 6.0, 16.24], [3.45, 0.89, 16.28], [3.45, 7.23, 16.32], [0.0, 0.82, 16.32], [0.0, 7.16, 16.36], [1.08, 2.05, 16.39], [4.18, 8.64, 16.69], [2.17, 4.26, 16.69], [5.62, 10.67, 16.69], [2.38, 6.78, 17.46], [3.45, 11.6, 17.62], [6.18, 0.56, 17.76], [4.18, 2.94, 17.78], [0.0, 4.72, 17.92], [1.08, 9.53, 18.08], [1.28, 12.05, 18.85], [4.73, 5.64, 18.85], [6.18, 7.67, 18.85], [2.38, 1.45, 19.15], [3.45, 9.15, 19.18], [0.0, 9.09, 19.22], [3.45, 2.68, 19.22], [0.0, 2.62, 19.26], [5.83, 10.31, 19.3], [2.73, 4.1, 19.59], [1.28, 6.12, 19.6], [4.73, 12.53, 19.6], [4.53, 2.24, 20.37], [3.45, 7.05, 20.53], [0.72, 8.83, 20.67], [2.73, 11.2, 20.69], [0.01, 0.22, 20.8], [5.71, 4.96, 21.17], [2.17, 1.1, 21.75], [5.62, 7.53, 21.79], [0.76, 3.2, 21.75], [4.47, 9.7, 22.14], [3.33, 4.64, 22.09], [3.44, 10.97, 22.14], [0.01, 4.57, 22.21], [6.84, 10.89, 22.15], [1.01, 5.87, 22.18], [4.21, 12.39, 22.42], [2.21, 8.07, 22.48], [5.68, 1.58, 22.47], [2.28, 10.63, 23.22], [3.47, 2.45, 23.44], [6.39, 4.27, 23.74], [4.25, 6.84, 23.73], [0.04, 8.51, 23.69], [0.96, 0.64, 23.87], [1.39, 2.89, 24.82], [4.88, 9.28, 24.9], [6.18, 11.48, 24.52], [2.49, 5.09, 24.63], [3.53, 0.12, 24.92], [0.01, 0.01, 25.05], [3.4, 6.37, 25.05], [0.17, 6.51, 25.03], [5.91, 1.28, 25.42], [2.52, 7.69, 25.47], [1.32, 9.99, 25.34], [4.63, 3.52, 25.25], [4.45, 5.89, 26.21], [3.57, 10.92, 25.98], [0.97, 12.41, 26.31], [1.24, 0.39, 45.24], [4.32, 12.38, 44.81], [6.32, 2.74, 44.74], [6.37, 0.54, 44.36], [6.54, 11.27, 44.28], [1.06, 4.07, 44.06], [4.48, 3.4, 43.81], [2.52, 2.52, 44.1], [2.66, 0.5, 43.84], [2.48, 11.2, 43.26], [4.69, 1.46, 43.1], [0.66, 0.69, 42.75], [1.27, 4.35, 42.1], [4.14, 3.67, 41.72], [2.89, 0.35, 41.54], [6.16, 4.61, 41.15], [6.38, 2.6, 41.01], [4.42, 1.66, 40.92], [0.87, 1.08, 40.76], [5.8, 0.16, 40.63], [2.6, 4.58, 40.5], [2.38, 2.43, 40.13], [1.15, 11.91, 39.98], [0.59, 4.74, 39.59], [4.61, 2.09, 38.91], [0.6, 1.31, 38.52], [2.82, 4.4, 38.36], [2.61, 2.24, 37.99], [2.85, 0.24, 37.84], [0.88, 12.16, 37.72], [4.23, 11.52, 37.59], [5.71, 4.23, 37.48], [5.95, 2.22, 37.33], [5.74, 0.07, 36.96], [1.06, 3.15, 36.8], [3.96, 2.38, 36.42], [1.07, 12.54, 35.73], [3.97, 11.76, 35.34], [6.19, 2.04, 35.18], [5.98, 12.69, 34.81], [2.76, 4.28, 34.66], [0.8, 3.4, 34.54], [4.14, 2.76, 34.41], [2.18, 1.87, 34.3], [2.41, 12.67, 34.15], [5.66, 4.11, 33.78], [4.42, 0.8, 33.62], [0.42, 0.02, 33.24], [0.98, 3.78, 32.55], [3.88, 3.03, 32.18], [2.64, 12.5, 32.0], [5.86, 3.94, 31.67], [6.1, 1.94, 31.55], [4.16, 1.05, 31.33], [0.6, 0.46, 31.25], [5.51, 12.36, 31.05], [2.34, 3.91, 31.02], [2.15, 1.78, 30.62], [0.85, 11.3, 30.43], [0.3, 4.0, 30.1], [4.38, 1.62, 29.32], [0.33, 0.82, 29.01], [2.55, 3.78, 28.87], [2.36, 1.64, 28.38], [2.58, 12.43, 28.47], [0.56, 11.61, 28.3], [0.5, 4.49, 28.22], [5.4, 3.69, 27.63], [5.67, 1.55, 27.75], [5.47, 12.33, 27.58], [0.77, 2.66, 27.25], [3.53, 1.83, 26.74], [4.7, 6.8, 45.24], [0.87, 5.97, 44.81], [2.87, 9.14, 44.74], [2.92, 6.95, 44.36], [3.09, 4.86, 44.28], [4.51, 10.47, 44.06], [1.03, 9.8, 43.81], [5.97, 8.92, 44.1], [6.11, 6.9, 43.84], [5.94, 4.8, 43.26], [1.24, 7.87, 43.1], [4.11, 7.09, 42.75], [4.72, 10.76, 42.1], [0.69, 10.08, 41.72], [6.34, 6.75, 41.54], [2.71, 11.02, 41.15], [2.93, 9.0, 41.01], [0.97, 8.07, 40.92], [4.32, 7.49, 40.76], [2.35, 6.57, 40.63], [6.05, 10.98, 40.5], [5.84, 8.83, 40.13], [4.6, 5.51, 39.98], [4.05, 11.14, 39.59], [1.16, 8.49, 38.91], [4.05, 7.72, 38.52], [6.27, 10.8, 38.36], [6.06, 8.64, 37.99], [6.3, 6.64, 37.84], [4.34, 5.75, 37.72], [0.78, 5.11, 37.59], [2.26, 10.63, 37.48], [2.5, 8.63, 37.33], [2.29, 6.47, 36.96], [4.51, 9.56, 36.8], [0.51, 8.78, 36.42], [4.52, 6.13, 35.73], [0.51, 5.36, 35.34], [2.73, 8.44, 35.18], [2.53, 6.28, 34.81], [6.21, 10.69, 34.66], [4.25, 9.8, 34.54], [0.69, 9.16, 34.41], [5.63, 8.27, 34.3], [5.86, 6.27, 34.15], [2.2, 10.52, 33.78], [0.97, 7.2, 33.62], [3.87, 6.43, 33.24], [4.43, 10.18, 32.55], [0.41, 9.44, 32.14], [6.09, 6.09, 32.0], [2.44, 10.35, 31.6], [2.65, 8.32, 31.55], [0.7, 7.46, 31.37], [4.03, 6.84, 31.24], [2.06, 5.92, 31.1], [5.72, 10.33, 30.95], [5.56, 8.17, 30.61], [4.34, 4.84, 30.43], [3.74, 10.41, 30.05], [0.91, 7.89, 29.38], [3.7, 7.04, 29.05], [5.99, 10.16, 28.8], [5.77, 8.04, 28.43], [6.01, 5.99, 28.43], [4.01, 5.17, 28.25], [3.92, 10.9, 27.94], [1.82, 10.02, 27.82], [2.17, 7.96, 27.79], [1.9, 5.83, 27.45], [4.16, 8.83, 27.41], [0.1, 8.17, 26.81]], "largest_force_eV_per_A": 0.056}, "notes_on_the_results": {"warnings": ["Sr₃SiO₅'s bare levels, and so the dipole, are those of its partly filled plane, and may be far from a real surface's. So may the line-up, where the crystals hardly bond.", "Alone, the slab of Sr₃SiO₅ has rearranged, moving an atom of O by 1.3 Å. Its bare levels are that slab's, and the work is measured against it."]}, "run_times": ["structure search with the learned potential PET-MAD and D3 (270 atoms): 1,094 s on 16 vCPUs (AMD EPYC).", "r²SCAN+rVV10 potentials and edges of a bulk crystal in our DFT code, 2 runs (12 to 36 atoms): 6 to 10 s each on 16 vCPUs (AMD EPYC).", "HSE06 band edges of a bulk crystal in our DFT code (36 atoms): 8 s on 60 vCPUs (AMD EPYC).", "HSE06 band edges of a bulk crystal in our DFT code (12 atoms): 7 s on 16 vCPUs (AMD EPYC).", "r²SCAN+rVV10 relaxation of a slab in our DFT code, 5 runs (126 to 270 atoms): 100 to 733 s each on 16 vCPUs (AMD EPYC, Intel Xeon).", "r²SCAN+rVV10 single point of a slab in our DFT code, 5 runs (126 to 270 atoms): 74 to 902 s each on 16 vCPUs (AMD EPYC, Intel Xeon)."]}